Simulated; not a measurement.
{"property": "how strain changes a point defect's energies", "host": "silicon", "formula": "Si", "defect": "Bi on a site of Si paired with Pt on a site of Si", "symbol": "Bi_Si–Pt_Si", "method": "Plane-wave PAW DFT, in a supercell of 256 sites with one k-point away from Γ, Gaussian smearing of 0.01 eV and no symmetry, at 0 K and without vibrations, dispersion or spin–orbit coupling. Each charge starts from its own lowest site, structure and spin, which a search of many sites, rebonded shapes and random moves had found in r²SCAN and HSE06, without strain and with an older build. Other low shapes or spins were tried again here, and any that came lower was taken. HSE06 relaxed the atoms to 0.005 eV/Å without strain, and to 0.01 at each strain of the series. DD-r²SCAN and r²SCAN each moved the atoms again, without strain. Each method has its own lattice and elastic constants, and its cutoff's middle is 390 eV in HSE06, 570 eV in DD-r²SCAN and 570 eV in r²SCAN. DD-r²SCAN is a dielectric-dependent global hybrid on r²SCAN, whose 8.5% of exact exchange is the inverse of r²SCAN's optical permittivity. G₀W₀ gives only the slope of the host's gap, on r²SCAN's orbitals and lattice and among 6×6×6 k-points, and warned that its gap or screening isn't converged. Each relaxed cell was searched for lower electronic states, with an open shell's net spin held. A strained one starts from the unstrained structure and magnetic order, so another form may come lower under strain. Dipoles come from the stress less the perfect supercell's, averaged over the defect's own symmetry. Charged formation energies have Kumagai and Oba's correction, with r²SCAN's static permittivity and its slope in the strain. Their dipoles take the band edge's own slope, in place of the program's estimated offset.", "known_error": "Against measurements, and as a share of their mean size, HSE06 missed the volumes of 12 dopants in Si, Ge, GaAs and diamond by 20% on average, the pressure shifts of 16 levels in Si, Ge, GaAs and InP by 19%, and the traceless dipoles of 6 defects in Si and diamond by 26%, with every clear sign right. Most of those levels' shifts are largely the band's own. No other host was checked, and so no oxide or nitride.", "definitions": "Strain and stress are positive in tension. The conventional cell's a lies along x and its b in the plane of x and y, and tensors are listed as xx, yy, zz, yz, xz and xy. The elastic dipole is minus the formation energy's slope in the strain, with the atoms' chemical potentials fixed. The relaxation volume is that energy's slope in the pressure, where 1 Å³ is 6.24 meV/GPa. It's the crystal's change of volume at a fixed number of sites. An atom's listed neighbours are only its nearest, and may leave out bonds that are over about a tenth longer. A charged defect's values depend on where its electrons go, and have the Fermi level tied to the valence band's top unless they name the conduction band. Where a strain splits either edge, dipoles and slopes take its mean, while the series takes the highest valence state and the lowest conduction one. Under biaxial strain the crystal is a film on the named plane with a free face, and under uniaxial stress a bar along the named direction with free sides, both by linear elasticity. Slopes are for the printed orientation under each equivalent plane or direction. The series takes at each sign the one that lowers the energy most, as if the defect could turn. Each charge is oriented and turned by itself, so the difference of two charges' printed slopes needn't be a level's.", "notes": ["At the charge +1: Another spin lay close in the search, so the spin is uncertain.", "At the charge 0: Another spin lay close in the search, so the spin is uncertain.", "By the search it can also take the charge -1, at which it wasn't strained.", "At a biaxial strain of -2% in HSE06, the charge +1 may have changed its form, as an atom moved 0.41 Å.", "At a biaxial strain of -1% in HSE06, the charge +1 may have changed its form, as an atom moved 0.38 Å.", "At a biaxial strain of +1% in HSE06, the charge +1 may have changed its form, as an atom moved 0.17 Å and its energy is 21 meV lower than the stresses account for.", "At a uniaxial strain of +1% in HSE06, the charge +1 may have changed its form, as an atom moved 0.17 Å and its energy is 18 meV lower than the stresses account for.", "At a biaxial strain of -1% in HSE06, the charge 0 may have changed its form, as an atom moved 0.18 Å and its energy is 17 meV lower than the stresses account for."], "host_crystal": {"space_group": "Fd-3m", "a_b_c_Å": {"HSE06": [5.439, 5.439, 5.439], "DD-r²SCAN": [5.438, 5.438, 5.438], "r²SCAN": [5.444, 5.444, 5.444]}, "volume_per_atom_Å3": {"HSE06": 20.11, "DD-r²SCAN": 20.1, "r²SCAN": 20.17}, "bulk_modulus_GPa": {"HSE06": 98, "DD-r²SCAN": 99, "r²SCAN": 97}, "elastic_constants_in_HSE06_GPa": {"C11": 169, "C12": 63, "C44": 81}, "band_gap_eV": {"HSE06": 1.14, "DD-r²SCAN": 1.13, "r²SCAN": 0.77}, "gap_under_pressure_meV_per_GPa": {"HSE06": -17.8, "DD-r²SCAN": -17.0, "r²SCAN": -17.7, "G₀W₀": -15.4}, "dipole_to_add_per_unit_charge_for_the_conduction_band_in_HSE06_eV": [-1.7, -1.7, -1.7, 0.0, 0.0, 0.0]}, "states": [{"charge": 1, "net_spin_μB": 0, "structure_in_HSE06": {"point_group_within_0.04_Å": "3m", "in_words": "One Pt has 3 Si at 2.32 Å and 1 Bi at 2.61 Å, and lies on a site of Si, which in the perfect crystal has 4 neighbours at a mean 2.35 Å. One Bi has 3 Si at 2.59 to 2.60 Å and 1 Pt at 2.61 Å, and lies 0.22 Å from a site of Si, which in the perfect crystal has 4 neighbours at a mean 2.35 Å. The host's other largest moves are Si by 0.32 Å, Si by 0.32 Å and Si by 0.31 Å.", "nearest_atoms_Å": ["Bi 0.75 -0.76 0.75", "Pt -0.75 0.76 -0.75", "Si -2.15 2.15 0.48", "Si -2.14 -0.48 -2.14", "Si 0.48 2.15 -2.14", "Si 2.20 -2.20 -0.84", "Si -0.84 -2.20 2.20", "Si 2.19 0.84 2.19"]}, "elastic_dipole_eV": {"HSE06": [8.4, 8.4, 8.4, -5.7, 5.7, -5.7], "DD-r²SCAN": [8.8, 8.8, 8.8, -5.7, 5.7, -5.7], "r²SCAN": [9.0, 9.0, 9.0, -5.6, 5.6, -5.6]}, "relaxation_volume_Å3": {"HSE06": 13.7, "DD-r²SCAN": 14.2, "r²SCAN": 14.8}, "relaxation_volume_with_the_Fermi_level_at_the_conduction_band_Å3": {"HSE06": 10.9, "DD-r²SCAN": 11.5, "r²SCAN": 12.0}, "slopes_of_the_formation_energy": {"meV_per_%_of_biaxial_strain": {"(0 0 1), (0 1 0), (1 0 0)": {"HSE06": -106, "DD-r²SCAN": -111, "r²SCAN": -114}}, "meV_per_%_of_strain_under_uniaxial_stress": {"[1 1 0], [1 0 -1], [0 1 1]": {"HSE06": 11, "DD-r²SCAN": 9, "r²SCAN": 6}, "[1 -1 0], [1 0 1], [0 1 -1]": {"HSE06": -110, "DD-r²SCAN": -113, "r²SCAN": -113}}}}, {"charge": 0, "net_spin_μB": 1, "structure_in_HSE06": {"point_group_within_0.04_Å": "1", "in_words": "One Pt has 3 Si at 2.31 Å and 1 Bi at 2.65 Å, and lies 0.45 Å from a site of Si, which in the perfect crystal has 4 neighbours at a mean 2.35 Å. One Bi has 3 Si at 2.62 to 2.63 Å and 1 Pt at 2.65 Å, and lies on a site of Si, which in the perfect crystal has 4 neighbours at a mean 2.35 Å. The largest moments, in μB, are 0.26 on Pt and 0.15 on Bi.", "nearest_atoms_Å": ["Bi 0.72 -0.73 0.84", "Pt -0.72 0.73 -0.84", "Si -2.17 -0.85 -1.71", "Si -1.95 1.86 0.77", "Si 0.89 2.11 -1.76", "Si 2.28 0.70 2.40", "Si 2.28 -2.30 -0.57", "Si -0.72 -2.29 2.38"]}, "Bader_charges_and_volumes_in_HSE06": "Pt -1.62 e and 28.9 Å³; Bi +0.09 e and 29.3 Å³", "elastic_dipole_eV": {"HSE06": [12.4, 9.6, 3.4, -3.1, 1.8, 5.8], "DD-r²SCAN": [12.4, 10.1, 3.7, -3.1, 1.9, 5.8], "r²SCAN": [12.5, 10.0, 3.9, -3.0, 1.8, 5.7]}, "relaxation_volume_Å3": {"HSE06": 13.8, "DD-r²SCAN": 14.2, "r²SCAN": 14.5}, "slopes_of_the_formation_energy": {"meV_per_%_of_biaxial_strain": {"(0 0 1)": {"HSE06": -194, "DD-r²SCAN": -198, "r²SCAN": -196}, "(0 1 0)": {"HSE06": -86, "DD-r²SCAN": -87, "r²SCAN": -91}, "(1 0 0)": {"HSE06": -38, "DD-r²SCAN": -47, "r²SCAN": -47}}, "meV_per_%_of_strain_under_uniaxial_stress": {"[1 1 0]": {"HSE06": -152, "DD-r²SCAN": -155, "r²SCAN": -152}, "[1 -1 0]": {"HSE06": -29, "DD-r²SCAN": -31, "r²SCAN": -32}, "[1 0 -1]": {"HSE06": -21, "DD-r²SCAN": -20, "r²SCAN": -23}, "[0 1 1]": {"HSE06": 15, "DD-r²SCAN": 11, "r²SCAN": 9}, "[1 0 1]": {"HSE06": -60, "DD-r²SCAN": -62, "r²SCAN": -62}, "[0 1 -1]": {"HSE06": -50, "DD-r²SCAN": -55, "r²SCAN": -54}}}}], "levels": [{"transition": "(+1/0)", "above_the_valence_band_eV": {"HSE06": 0.53, "DD-r²SCAN": 0.5, "r²SCAN": 0.33}, "growth_of_its_distance_from_the_valence_band_meV_per_GPa": {"HSE06": 0, "DD-r²SCAN": 0, "r²SCAN": -2}, "growth_of_its_distance_from_the_conduction_band_meV_per_GPa": {"HSE06": -18, "DD-r²SCAN": -17, "r²SCAN": -16}}], "agreement_of_the_methods": "Each of the defect's volumes and slopes has 3 methods. Of the 16 that aren't close to zero, they agree on every sign, and their range is a median 7% of the largest size.", "series_in_HSE06": {"hydrostatic_pressure": {"volume_change_%": [-1.5, 0.0, 1.5], "pressure_GPa": [1.52, 0.0, -1.42], "band_gap_eV": [1.109, 1.136, 1.162], "charge_+1": {"change_in_formation_energy_meV": [128, 0, -125], "the_same_at_the_conduction_band_meV": [100, 0, -99], "mean_distance_from_Pt_to_its_3_nearest_Si_Å": [2.312, 2.32, 2.329], "mean_distance_from_Bi_to_its_3_nearest_Si_Å": [2.581, 2.592, 2.604]}, "charge_0": {"change_in_formation_energy_meV": [128, 0, -126], "mean_distance_from_Pt_to_its_3_nearest_Si_Å": [2.304, 2.311, 2.318], "mean_distance_from_Bi_to_its_3_nearest_Si_Å": [2.612, 2.624, 2.636]}, "(+1/0)_above_the_valence_band_eV": [0.531, 0.531, 0.531]}, "biaxial_strain_on_(0 0 1)_unless_another_is_named": {"strain_%": [-2.0, -1.0, 0.0, 1.0, 2.0], "stress_GPa": [-3.92, -1.9, 0.0, 1.8, 3.49], "volume_change_per_unit_strain": 1.26, "band_gap_eV": [0.89, 1.015, 1.136, 0.965, 0.799], "rise_of_the_valence_top_beyond_its_mean_slope_meV": [97, 46, 0, 86, 169], "what_spin–orbit_coupling_would_add_to_that_rise_meV": [0, 0, 0, -14, -16], "charge_+1": {"change_in_formation_energy_meV": [12, 50, 0, -80, -180], "the_same_at_the_conduction_band_meV": [-234, -71, 0, -251, -517], "mean_distance_from_Pt_to_its_3_nearest_Si_Å": [2.315, 2.321, 2.32, 2.332, 2.341], "mean_distance_from_Bi_to_its_3_nearest_Si_Å": [2.608, 2.616, 2.592, 2.612, 2.625]}, "charge_0": {"plane": ["(1 0 0)", "(1 0 0)", null, "(0 0 1)", "(0 0 1)"], "change_in_formation_energy_meV": [-46, -11, 0, -200, -408], "mean_distance_from_Pt_to_its_3_nearest_Si_Å": [2.301, 2.307, 2.311, 2.317, 2.324], "mean_distance_from_Bi_to_its_3_nearest_Si_Å": [2.602, 2.611, 2.624, 2.633, 2.643]}, "(+1/0)_above_the_valence_band_eV": [0.473, 0.47, 0.531, 0.41, 0.303]}, "uniaxial_stress_along_[1 1 0]_unless_another_is_named": {"strain_%": [-1.0, 0.0, 1.0], "stress_GPa": [-1.76, 0.0, 1.7], "volume_change_per_unit_strain": 0.59, "band_gap_eV": [1.027, 1.136, 1.048], "rise_of_the_valence_top_beyond_its_mean_slope_meV": [74, 0, 40], "what_spin–orbit_coupling_would_add_to_that_rise_meV": [-13, 0, -5], "charge_+1": {"direction": ["[1 1 0]", null, "[1 -1 0]"], "change_in_formation_energy_meV": [58, 0, -118], "the_same_at_the_conduction_band_meV": [-51, 0, -206], "mean_distance_from_Pt_to_its_3_nearest_Si_Å": [2.316, 2.32, 2.326], "mean_distance_from_Bi_to_its_3_nearest_Si_Å": [2.587, 2.592, 2.604]}, "charge_0": {"direction": ["[0 1 1]", null, "[1 1 0]"], "change_in_formation_energy_meV": [-48, 0, -154], "mean_distance_from_Pt_to_its_3_nearest_Si_Å": [2.309, 2.311, 2.315], "mean_distance_from_Bi_to_its_3_nearest_Si_Å": [2.616, 2.624, 2.631]}, "(+1/0)_above_the_valence_band_eV": [0.425, 0.531, 0.495]}}, "run_times": ["r²SCAN relaxation and search for lower states of the perfect supercell, in the DFT code (256 atoms): 229 s on 16 vCPUs (AMD EPYC).", "r²SCAN relaxation, in the DFT code (256 atoms): 281 s on 8 vCPUs (AMD EPYC 9755).", "r²SCAN relaxation, in the DFT code, 4 runs (256 atoms): 272 to 954 s each on 16 vCPUs (AMD EPYC 9755).", "HSE06 relaxation and search for lower states of the perfect supercell, in the DFT code (256 atoms): 30 s on one H200.", "HSE06 relaxation, in the DFT code, 4 runs (256 atoms): 21 to 38 s each on one H100.", "HSE06 relaxation and search for lower states, in the DFT code, 4 runs (256 atoms): 50 to 86 s each on one H100.", "HSE06 relaxations and searches for lower states under strain of the perfect supercell, in the DFT code, 2 runs (256 atoms): 59 to 105 s each on one H100.", "HSE06 relaxations and searches for lower states under strain of the perfect supercell, in the DFT code, 4 runs (256 atoms): 61 to 110 s each on one H200.", "HSE06 relaxations and searches for lower states under strain, in the DFT code, 2 runs (256 atoms): 348 to 422 s each on one H100.", "DD-r²SCAN relaxation and search for lower states of the perfect supercell, in the DFT code (256 atoms): 62 s on one H200.", "DD-r²SCAN relaxation and search for lower states, in the DFT code, 2 runs (256 atoms): 82 to 95 s each on one H100.", "r²SCAN relaxation and search for lower states, in the DFT code, 2 runs (256 atoms): 870 to 1,027 s each on 16 vCPUs (AMD EPYC 9755, Intel Xeon 6975P-C)."]}